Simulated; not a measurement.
{"property": "how strain changes a point defect's energies", "host": "zinc-blende GaAs", "formula": "GaAs", "defect": "C on a site of As paired with Si on a site of Ga", "symbol": "C_As–Si_Ga", "method": "Plane-wave PAW DFT, in a supercell of 256 sites with one k-point away from Γ, Gaussian smearing of 0.01 eV and no symmetry, at 0 K and without vibrations, dispersion or spin–orbit coupling. Each charge starts from its own lowest site, structure and spin, which a search of many sites, rebonded shapes and random moves had found in r²SCAN and HSE06, without strain and with an older build. HSE06 relaxed the atoms to 0.005 eV/Å without strain, and to 0.01 at each strain of the series. DD-r²SCAN and r²SCAN each moved the atoms again, without strain. Each method has its own lattice and elastic constants, and its cutoff's middle is 390 eV in HSE06, 450 eV in DD-r²SCAN and 450 eV in r²SCAN. DD-r²SCAN is a dielectric-dependent global hybrid on r²SCAN, whose 8.6% of exact exchange is the inverse of r²SCAN's optical permittivity. G₀W₀ gives only the slope of the host's gap, on r²SCAN's orbitals and lattice and among 6×6×6 k-points, and warned that its gap or screening isn't converged. Each relaxed cell was searched for lower electronic states. A strained one starts from the unstrained structure and magnetic order, so another form may come lower under strain. Dipoles come from the stress less the perfect supercell's, averaged over the defect's own symmetry.", "known_error": "Against measurements, and as a share of their mean size, HSE06 missed the volumes of 12 dopants in Si, Ge, GaAs and diamond by 20% on average, the pressure shifts of 16 levels in Si, Ge, GaAs and InP by 19%, and the traceless dipoles of 6 defects in Si and diamond by 26%, with every clear sign right. Most of those levels' shifts are largely the band's own. No other host was checked, and so no oxide or nitride.", "definitions": "Strain and stress are positive in tension. The conventional cell's a lies along x and its b in the plane of x and y, and tensors are listed as xx, yy, zz, yz, xz and xy. The elastic dipole is minus the formation energy's slope in the strain, with the atoms' chemical potentials fixed. The relaxation volume is that energy's slope in the pressure, where 1 Å³ is 6.24 meV/GPa. It's the crystal's change of volume at a fixed number of sites. An atom's listed neighbours are only its nearest, and may leave out bonds that are over about a tenth longer. Under biaxial strain the crystal is a film on the named plane with a free face, and under uniaxial stress a bar along the named direction with free sides, both by linear elasticity. Slopes are for the printed orientation under each equivalent plane or direction. The series takes at each sign the one that lowers the energy most, as if the defect could turn.", "notes": [], "host_crystal": {"space_group": "F-43m", "a_b_c_Å": {"HSE06": [5.684, 5.684, 5.684], "DD-r²SCAN": [5.658, 5.658, 5.658], "r²SCAN": [5.668, 5.668, 5.668]}, "volume_per_atom_Å3": {"HSE06": 22.95, "DD-r²SCAN": 22.64, "r²SCAN": 22.76}, "bulk_modulus_GPa": {"HSE06": 72, "DD-r²SCAN": 75, "r²SCAN": 72}, "elastic_constants_in_HSE06_GPa": {"C11": 117, "C12": 50, "C44": 60}, "band_gap_eV": {"HSE06": 1.28, "DD-r²SCAN": 1.4, "r²SCAN": 0.96}, "gap_under_pressure_meV_per_GPa": {"HSE06": 117.0, "DD-r²SCAN": 113.9, "r²SCAN": 110.7, "G₀W₀": 123.9}}, "states": [{"charge": 0, "net_spin_μB": 0, "structure_in_HSE06": {"point_group_within_0.04_Å": "3m", "in_words": "One Si has 1 C at 1.91 Å and 3 As at 2.45 Å, and lies 0.39 Å from a site of Ga, which in the perfect crystal has 4 neighbours at a mean 2.46 Å. One C has 1 Si at 1.91 Å and 3 Ga at 2.10 Å, and lies 0.16 Å from a site of As, which in the perfect crystal has 4 neighbours at a mean 2.46 Å. The host's other largest moves are Ga by 0.42 Å, Ga by 0.42 Å and Ga by 0.42 Å.", "nearest_atoms_Å": ["C 0.55 0.55 -0.55", "Si -0.55 -0.55 0.55", "Ga -0.58 1.80 -1.80", "Ga 1.80 1.80 0.58", "Ga 1.80 -0.58 -1.80", "As -2.08 -2.08 -0.61", "As 0.61 -2.08 2.08", "As -2.08 0.61 2.08"]}, "Bader_charges_and_volumes_in_HSE06": "Si +1.62 e and 12.2 Å³; C -1.82 e and 18.7 Å³; the perfect host's As -0.82 e and 29.4 Å³; the perfect host's Ga +0.82 e and 16.5 Å³", "elastic_dipole_eV": {"HSE06": [-15.2, -15.2, -15.2, 0.5, 0.5, -0.5], "DD-r²SCAN": [-15.0, -15.0, -15.0, 0.5, 0.5, -0.5], "r²SCAN": [-14.6, -14.6, -14.6, 0.5, 0.5, -0.5]}, "relaxation_volume_Å3": {"HSE06": -33.8, "DD-r²SCAN": -32.2, "r²SCAN": -32.3}, "slopes_of_the_formation_energy": {"meV_per_%_of_biaxial_strain": {"(0 0 1), (0 1 0), (1 0 0)": {"HSE06": 175, "DD-r²SCAN": 172, "r²SCAN": 167}}, "meV_per_%_of_strain_under_uniaxial_stress": {"[1 1 0], [1 0 -1], [0 1 -1]": {"HSE06": 91, "DD-r²SCAN": 90, "r²SCAN": 87}, "[1 -1 0], [0 1 1], [1 0 1]": {"HSE06": 80, "DD-r²SCAN": 79, "r²SCAN": 77}}}}], "agreement_of_the_methods": "Each of the defect's volumes and slopes has 3 methods. Of the 4 that aren't close to zero, they agree on every sign, and their range is a median 4% of the largest size.", "series_in_HSE06": {"hydrostatic_pressure": {"volume_change_%": [-1.5, 0.0, 1.5], "pressure_GPa": [1.12, 0.0, -1.04], "band_gap_eV": [1.413, 1.285, 1.158], "charge_0": {"change_in_formation_energy_meV": [-233, 0, 224], "mean_distance_from_Si_to_its_1_nearest_C_Å": [1.9, 1.907, 1.914], "mean_distance_from_C_to_its_1_nearest_Si_Å": [1.9, 1.907, 1.914]}}, "biaxial_strain_on_(0 0 1)_unless_another_is_named": {"strain_%": [-2.0, -1.0, 0.0, 1.0, 2.0], "stress_GPa": [-2.67, -1.29, 0.0, 1.2, 2.32], "volume_change_per_unit_strain": 1.15, "band_gap_eV": [1.392, 1.342, 1.285, 1.114, 0.947], "charge_0": {"change_in_formation_energy_meV": [-361, -178, 0, 172, 339], "mean_distance_from_Si_to_its_1_nearest_C_Å": [1.895, 1.902, 1.907, 1.913, 1.918], "mean_distance_from_C_to_its_1_nearest_Si_Å": [1.895, 1.902, 1.907, 1.913, 1.918]}}, "uniaxial_stress_along_[1 1 0]_unless_another_is_named": {"strain_%": [-1.0, 0.0, 1.0], "stress_GPa": [-1.25, 0.0, 1.19], "volume_change_per_unit_strain": 0.56, "band_gap_eV": [1.27, 1.285, 1.2], "charge_0": {"direction": ["[1 1 0]", null, "[1 -1 0]"], "change_in_formation_energy_meV": [-92, 0, 79], "mean_distance_from_Si_to_its_1_nearest_C_Å": [1.902, 1.907, 1.908], "mean_distance_from_C_to_its_1_nearest_Si_Å": [1.902, 1.907, 1.908]}}}, "run_times": ["HSE06 relaxation and search for lower states of the perfect supercell, in the DFT code (256 atoms): 90 s on one H200.", "HSE06 relaxation and search for lower states, in the DFT code (256 atoms): 101 s on one H100.", "HSE06 relaxations and searches for lower states under strain of the perfect supercell, in the DFT code, 4 runs (256 atoms): 169 to 311 s each on one H200.", "HSE06 relaxations and searches for lower states under strain, in the DFT code (256 atoms): 726 s on one H100.", "DD-r²SCAN relaxation and search for lower states of the perfect supercell, in the DFT code (256 atoms): 122 s on one H200.", "DD-r²SCAN relaxation and search for lower states, in the DFT code (256 atoms): 129 s on one H100.", "r²SCAN relaxation and search for lower states of the perfect supercell, in the DFT code (256 atoms): 281 s on 32 vCPUs (AMD EPYC).", "r²SCAN relaxation and search for lower states, in the DFT code (256 atoms): 493 s on 32 vCPUs (AMD EPYC 9755)."]}